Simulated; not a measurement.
{"title": "Diffusion of Ru through TiB₂, as an interstitial", "series": ["Guests in TiB₂, between the sites", "Ru in conducting borides, oxides and phosphides, between the sites"], "method": "Plane-wave PAW DFT in our DFT code, in a neutral periodic cell of the ideal crystal, of fixed size, at 0 K, with no zero-point energy or spin–orbit coupling. The learned potential PET-OMat-S 1.0 proposed starting structures, and gives none of the values. r²SCAN relaxed them with quicker settings: a 2×2×2 k-mesh, a smearing of 0.2 eV, coarser grids, larger cores for a host's late metals, and plane waves that fade out around 390 eV. r²SCAN's energies are single points at those structures, on a 6×6×5 mesh (interpolated from a coarser one) with that cutoff at 450 eV and a search for lower electronic and magnetic states, and are extrapolated from a smearing of 0.1 eV to none. PBEsol, RPBE and optB86b-vdW gave single points on the coarse mesh, with spin only where r²SCAN has moments and with those structures stretched to each one's own lattice, and take r²SCAN's correction for the mesh. HSE06 did likewise at r²SCAN's lattice, for r²SCAN's lowest form and highest saddle alone, though a hybrid on so coarse a mesh is unreliable in a conductor.", "search": "The potential found 14 forms and tried 74 paths between them. r²SCAN then made 32 relaxations, screened the saddles that could matter by single points, and made 22 climbing-image elastic bands, from bent starts. No saddle's vibrations were calculated. The search lets the guest push out a host atom that stays near, but adds no other defect to the ideal crystal. This is diffusion through the perfect lattice, while in a real film grain boundaries are often much faster.", "definitions": "The migration barrier is the highest saddle of the lowest path found on which the guest can travel without end, over the defect's lowest form. The highest saddle over the guest's own element is the solution energy plus the barrier. The guest comes from hexagonal close-packed Ru. A relaxation volume is by how much the defect would swell the crystal at a fixed shape (which the bulk modulus also assumes), and directions are on the conventional cell's three axes.", "known_errors": "Interstitials' barriers in compounds haven't been checked against measurements. In tests, a final mesh 1.6 times as dense moved 9 barriers by 0.01 eV on average (0.4% of their size, and 0.03 eV at most), and 21 vacancies' formation energies by 0.03 eV on average (1.4% of their size, and 0.13 eV at most). Cells of twice the size moved 14 barriers by 0.09 eV on average (3.0% of their size, and 0.39 eV at most), and 12 vacancies' formation energies by 0.07 eV on average (2.3% of their size, and 0.29 eV at most). VASP in our DFT code's place moved 7 barriers by 0.01 eV on average (0.3% of their size, and 0.02 eV at most), and 4 vacancies' formation energies by 0.01 eV on average (0.3% of their size, and 0.02 eV at most). The search can miss a lower path or form. Of 53 routes that a test searched again, twice as hard and with other potentials, 4 ended with a saddle or a resting form over 0.1 eV lower, and 2 with one that much higher, by up to 23% of the barrier. ", "host": {"name": "TiB₂", "structure": "AlB₂ type", "space_group": "P6/mmm (191)", "r²SCAN lattice constants, Å": [3.025, 3.025, 3.222], "r²SCAN bulk modulus, GPa": 263, "supercell": "192 sites, at least 12.1 Å from their images", "formation energy, eV per atom": {"r²SCAN": -1.12, "PBEsol": -1.13, "RPBE": -1.04, "optB86b-vdW": -1.1}, "r²SCAN mean Bader charges, e": {"Ti": 1.54, "B": -0.77}, "r²SCAN chemical potentials, in eV from the pure elements'": {"Ti-rich": {"Ti": 0.0, "B": -1.68}, "B-rich": {"Ti": -3.36, "B": 0.0}}}, "values": {"migration barrier, eV": {"r²SCAN": 0.34, "PBEsol": 0.28, "RPBE": 0.32, "optB86b-vdW": 0.3, "HSE06": 0.36}, "solution energy, eV": {"r²SCAN": 10.84, "PBEsol": 10.91, "RPBE": 10.45, "optB86b-vdW": 10.67}, "highest saddle over the guest's own element, eV": {"r²SCAN": 11.18, "PBEsol": 11.19, "RPBE": 10.77, "optB86b-vdW": 10.97}, "directions": "That barrier is for travel within the (0 0 1) plane or any equivalent.", "migration barrier in all three dimensions, eV": {"r²SCAN": 2.0, "PBEsol": 1.81, "RPBE": 1.81, "optB86b-vdW": 1.86}, "agreement": "r²SCAN, PBEsol, RPBE and optB86b-vdW put the migration barrier from 0.28 to 0.34 eV, a spread of 18% of r²SCAN's value."}, "rates": {"about": "Each is log₁₀ of a rate in s⁻¹, as ν exp(−E/kT) with that functional's energy. ν is 3.8 THz, the frequency in a sine-shaped well of the limiting hop's r²SCAN height, length and mass. That leaves out the entropy and the number of equivalent hops, which can add two or more decades, and an error of 0.1 eV is 0.75 decades at 400 °C. Where the barrier is under a few kT, this law doesn't hold.", "one interstitial's passages over the highest saddle": {"100 °C": {"r²SCAN": 8.0, "PBEsol": 8.8, "RPBE": 8.3, "optB86b-vdW": 8.5}, "400 °C": {"r²SCAN": 10.0, "PBEsol": 10.5, "RPBE": 10.2, "optB86b-vdW": 10.3}, "800 °C": {"r²SCAN": 11.0, "PBEsol": 11.3, "RPBE": 11.1, "optB86b-vdW": 11.1}}}, "the lowest form, in r²SCAN": {"form": "The guest lies off the sites, 1.25 Å from the nearest. Empty or shared site: Ti (1.2 Å from the guest). An atom of Ti lies off the sites, 1.97 Å from the guest.", "guest's nearest atoms' distances, Å": {"Ti": [1.97, 2.27, 2.37], "B": [2.02, 2.02, 2.22, 2.22, 2.33, 2.33]}, "guest's Bader charge, e": -0.53, "guest's Bader volume, Å³": 12.9, "guest's moment, μB": 0.0, "relaxation volume, Å³": 23.7, "atoms around the guest (x y z from it, Å)": "Ti 0.22 -1.96 0.00; B 0.12 0.58 -1.93; B 0.12 0.58 1.93; B -1.40 -0.34 -1.69; B -1.40 -0.34 1.69; Ti -1.61 1.60 0.00; B 1.60 -0.36 -1.65; B 1.60 -0.36 1.65; Ti 1.78 1.55 0.00; B 0.12 2.30 -1.69; B 0.12 2.30 1.69; B -1.39 -2.15 -1.67; B -1.39 -2.15 1.67; Ti -2.87 -1.24 0.00; B 1.65 -2.16 -1.70; B 1.65 -2.16 1.70; Ti 3.12 -1.27 0.00; B -2.92 0.52 -1.64; B -2.92 0.52 1.64"}, "the highest saddle, in r²SCAN": {"on a hop in which": "the guest moves 1.04 Å", "guest's nearest atoms' distances, Å": {"Ti": [1.93, 2.23], "B": [2.07, 2.07, 2.07, 2.07]}, "guest's Bader charge, e": -0.57, "guest's Bader volume, Å³": 12.9, "guest's moment, μB": 0.0, "relaxation volume, Å³": 23.7, "atoms around the guest (x y z from it, Å)": "Ti -1.93 0.00 0.00; B 0.41 0.92 1.81; B 0.42 -0.92 1.80; B 0.42 0.92 -1.81; B 0.42 -0.92 -1.81; Ti 2.23 0.00 0.00; B -1.18 1.72 1.63; B -1.18 1.72 -1.64; B -1.18 -1.72 1.63; B -1.18 -1.72 -1.64; Ti 0.38 2.63 0.00; Ti 0.39 -2.63 0.00; B 1.91 1.76 1.67; B 1.91 -1.76 1.67; B 1.91 1.76 -1.67; B 1.91 -1.76 -1.67; B -2.75 0.90 1.75; B -2.75 -0.90 1.75; B -2.75 0.90 -1.75; B -2.75 -0.90 -1.75; Ti -1.16 0.00 3.27; Ti -1.16 0.00 -3.27"}, "path": {"about": "Energies here are r²SCAN's with the quicker settings, over form A, which is the lowest with the final ones. These hops can be repeated without end, and each round advances the guest by 1.51 Å along [1 1 0] on average.", "forms": {"A": {"energy, eV": 0.0, "form": "The guest lies off the sites, 1.25 Å from the nearest. Empty or shared site: Ti (1.2 Å from the guest). An atom of Ti lies off the sites, 1.97 Å from the guest."}, "B": {"energy, eV": 0.16, "form": "The guest lies off the sites, 1.61 Å from the nearest."}}, "hops": [{"from": "A", "to": "B", "in which": "the guest moves 0.52 Å", "top, eV": 0.16}, {"from": "B", "to": "A", "in which": "the guest moves 0.52 Å", "top, eV": 0.16}, {"from": "A", "to": "A", "in which": "the guest moves 1.04 Å", "top, eV": 0.32}]}, "run_times": ["r²SCAN relaxation of the perfect supercell, in our DFT code (192 atoms): 76 s on 16 vCPUs (AMD EPYC).", "r²SCAN single points at the full cutoff, on the fine mesh with a search for lower electronic states, and on the coarse mesh, in our DFT code, 7 runs (192 to 193 atoms): 765 to 1,677 s each on 16 vCPUs (AMD EPYC, Intel Xeon).", "single points in PBEsol, RPBE, optB86b-vdW, in our DFT code, 2 runs (192 to 193 atoms): 139 to 1,829 s each on 8 vCPUs (AMD EPYC).", "relaxations of a reference crystal or molecule in each functional, in our DFT code, 8 runs (2 to 36 atoms): 6 to 37 s each on 8 vCPUs (AMD EPYC).", "a search for forms and paths with the learned potential PET-OMat-S 1.0, which only proposes structures (193 atoms): 1,976 s on 8 vCPUs (AMD EPYC).", "a stretch of the search for the lowest path, which is many r²SCAN relaxations and elastic bands, in our DFT code, 7 runs (193 atoms): 1,495 to 3,291 s each on 16 vCPUs (AMD EPYC, Intel Xeon).", "single points in HSE06, in our DFT code (193 atoms): 52 s on one H200."]}